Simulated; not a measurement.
{"title": "Diffusion of Ir through ZrSi₂, as an interstitial", "series": ["Guests in ZrSi₂, between the sites", "Ir in silicides, between the sites"], "method": "Plane-wave PAW DFT in our DFT code, in a neutral periodic cell of the ideal crystal, of fixed size, at 0 K, with no zero-point energy or spin–orbit coupling. The learned potentials PET-MAD-S 1.6 and PET-OMat-S 1.0 proposed starting structures, and give none of the values. r²SCAN relaxed them with quicker settings: a 2×2×2 k-mesh, a smearing of 0.2 eV, coarser grids, larger cores for a host's late metals, and plane waves that fade out around 390 eV. r²SCAN's energies are single points at those structures, on a 5×5×5 mesh (interpolated from a coarser one) with that cutoff at 570 eV and a search for lower electronic and magnetic states, and are extrapolated from a smearing of 0.1 eV to none. PBEsol, RPBE and optB86b-vdW gave single points on the coarse mesh, with spin only where r²SCAN has moments and with those structures stretched to each one's own lattice, and take r²SCAN's correction for the mesh.", "search": "As the barrier was high, each potential led a search of its own. In the one that is kept, the potential found 15 forms and tried 100 paths between them. Over both, r²SCAN made 42 relaxations, screened the saddles that could matter by single points, and made 34 climbing-image elastic bands, from bent starts. No saddle's vibrations were calculated. The search lets the guest push out a host atom that stays near, but adds no other defect to the ideal crystal. This is diffusion through the perfect lattice, while in a real film grain boundaries are often much faster.", "definitions": "The migration barrier is the highest saddle of the lowest path found on which the guest can travel without end, over the defect's lowest form. The highest saddle over the guest's own element is the solution energy plus the barrier. The guest comes from face-centred cubic Ir. A relaxation volume is by how much the defect would swell the crystal at a fixed shape (which the bulk modulus also assumes), and directions are on the conventional cell's three axes.", "known_errors": "Interstitials' barriers in compounds haven't been checked against measurements. In tests, a final mesh 1.6 times as dense moved 9 barriers by 0.01 eV on average (0.4% of their size, and 0.03 eV at most), and 21 vacancies' formation energies by 0.03 eV on average (1.4% of their size, and 0.13 eV at most). Cells of twice the size moved 14 barriers by 0.09 eV on average (3.0% of their size, and 0.39 eV at most), and 12 vacancies' formation energies by 0.07 eV on average (2.3% of their size, and 0.29 eV at most). VASP in our DFT code's place moved 7 barriers by 0.01 eV on average (0.3% of their size, and 0.02 eV at most), and 4 vacancies' formation energies by 0.01 eV on average (0.3% of their size, and 0.02 eV at most). The search can miss a lower path or form. Of 53 routes that a test searched again, twice as hard and with other potentials, 4 ended with a saddle or a resting form over 0.1 eV lower, and 2 with one that much higher, by up to 23% of the barrier. ", "host": {"name": "ZrSi₂", "structure": "ZrSi₂ type (C49)", "space_group": "Cmcm (63)", "r²SCAN lattice constants, Å": [3.688, 14.868, 3.666], "r²SCAN bulk modulus, GPa": 133, "supercell": "120 sites, at least 13.93 Å from their images", "formation energy, eV per atom": {"r²SCAN": -0.66, "PBEsol": -0.76, "RPBE": -0.63, "optB86b-vdW": -0.67}, "r²SCAN mean Bader charges, e": {"Zr": 1.44, "Si": -0.72}, "r²SCAN chemical potentials, in eV from the pure elements'": {"Zr-rich (where Si vacancies cost nothing)": {"Zr": -0.4, "Si": -0.79}, "Si-rich": {"Zr": -1.99, "Si": 0.0}}}, "values": {"migration barrier, eV": {"r²SCAN": 3.39, "PBEsol": 3.15, "RPBE": 3.1, "optB86b-vdW": 3.17}, "solution energy, eV": {"r²SCAN": -1.25, "PBEsol": -0.85, "RPBE": -0.97, "optB86b-vdW": -0.82}, "highest saddle over the guest's own element, eV": {"r²SCAN": 2.14, "PBEsol": 2.3, "RPBE": 2.12, "optB86b-vdW": 2.35}, "directions": "That barrier is for travel along [1 0 0] or any equivalent.", "migration barrier within the (0 1 0) plane or any equivalent (an upper bound), eV": {"r²SCAN": 3.45, "PBEsol": 3.27, "RPBE": 3.14, "optB86b-vdW": 3.23}, "migration barrier in all three dimensions (an upper bound), eV": {"r²SCAN": 6.11, "PBEsol": 6.03, "RPBE": 5.63, "optB86b-vdW": 5.78}, "agreement": "r²SCAN, PBEsol, RPBE and optB86b-vdW put the migration barrier from 3.10 to 3.39 eV, a spread of 9% of r²SCAN's value."}, "rates": {"about": "Each is log₁₀ of a rate in s⁻¹, as ν exp(−E/kT) with that functional's energy. ν is 4.3 THz, the frequency in a sine-shaped well of the limiting hop's r²SCAN height, length and mass. That leaves out the entropy and the number of equivalent hops, which can add two or more decades, and an error of 0.1 eV is 0.75 decades at 400 °C.", "one interstitial's passages over the highest saddle": {"100 °C": {"r²SCAN": -33.2, "PBEsol": -29.9, "RPBE": -29.2, "optB86b-vdW": -30.2}, "400 °C": {"r²SCAN": -12.8, "PBEsol": -11.0, "RPBE": -10.6, "optB86b-vdW": -11.1}, "800 °C": {"r²SCAN": -3.3, "PBEsol": -2.2, "RPBE": -1.9, "optB86b-vdW": -2.3}}}, "the lowest form, in r²SCAN": {"form": "The guest lies off the sites, 1.99 Å from the nearest.", "guest's nearest atoms' distances, Å": {"Si": [2.31, 2.32, 2.32, 2.32, 2.32], "Zr": [2.95, 3.0, 3.0, 3.0, 3.0]}, "guest's Bader charge, e": -2.99, "guest's Bader volume, Å³": 23.6, "guest's moment, μB": 0.0, "relaxation volume, Å³": 18.1, "atoms around the guest (x y z from it, Å)": "Si 0.00 2.31 0.00; Si 0.00 -0.81 -2.17; Si 0.00 -0.81 2.17; Si -2.16 -0.83 0.00; Si 2.16 -0.83 0.00; Zr 0.00 -2.95 0.00; Zr -1.88 1.38 -1.88; Zr 1.88 1.38 -1.88; Zr -1.88 1.38 1.88; Zr 1.88 1.38 1.88"}, "the highest saddle, in r²SCAN": {"on a hop in which": "the guest moves 2.0 Å and an atom of Si moves 1.92 Å", "guest's nearest atoms' distances, Å": {"Si": [2.28, 2.34, 2.34, 2.6, 2.92], "Zr": [2.79, 2.85, 2.85]}, "guest's Bader charge, e": -2.04, "guest's Bader volume, Å³": 22.9, "guest's moment, μB": 0.0, "relaxation volume, Å³": 17.8, "atoms around the guest (x y z from it, Å)": "Si 2.24 0.42 0.00; Si -1.11 -0.35 -2.04; Si -1.11 -0.35 2.04; Si -0.99 2.40 0.00; Zr -1.14 -2.54 0.00; Zr 0.83 1.87 -1.99; Zr 0.83 1.87 1.99; Si -2.90 -0.33 0.00; Si 2.61 -0.37 2.14; Si 2.61 -0.37 -2.15"}, "path": {"about": "Energies here are r²SCAN's with the quicker settings, over form A, which is the lowest with the final ones. These hops can be repeated without end, and each round advances the guest by 3.69 Å along [1 0 0] on average.", "forms": {"A": {"energy, eV": 0.0, "form": "The guest lies off the sites, 1.99 Å from the nearest."}, "B": {"energy, eV": 2.69, "form": "The guest is on a site of Si, 0.09 Å from its centre. An atom of Si lies off the sites, 2.25 Å from the guest."}, "C": {"energy, eV": 3.2, "form": "The guest is on a site of Si, 0.18 Å from its centre. Empty or shared site: Si (2.8 Å from the guest). An atom of Si (2.3 Å from the guest) lies off the sites, 2.26 Å from an atom of Si. An atom of Si (2.3 Å from the guest) lies off the sites, 2.25 Å from an atom of Si."}, "D": {"energy, eV": 2.7, "form": "The guest is on a site of Si, 0.08 Å from its centre. An atom of Si lies off the sites, 2.24 Å from the guest."}}, "hops": [{"from": "A", "to": "B", "in which": "the guest moves 2.0 Å and an atom of Si moves 1.92 Å", "top, eV": 3.34}, {"from": "B", "to": "C", "in which": "an atom of Si moves 1.42 Å", "top, eV": 3.21}, {"from": "C", "to": "D", "in which": "an atom of Si moves 1.5 Å", "top, eV": 3.23}, {"from": "D", "to": "C", "in which": "an atom of Si moves 1.5 Å", "top, eV": 3.23}, {"from": "C", "to": "B", "in which": "an atom of Si moves 1.42 Å", "top, eV": 3.21}, {"from": "B", "to": "A", "in which": "the guest moves 2.0 Å and an atom of Si moves 1.92 Å", "top, eV": 3.34}]}, "run_times": ["r²SCAN relaxation of the perfect supercell, in our DFT code (120 atoms): 83 s on 16 vCPUs (AMD EPYC).", "r²SCAN single points at the full cutoff, on the fine mesh with a search for lower electronic states, and on the coarse mesh, in our DFT code, 9 runs (120 to 121 atoms): 34 to 42 s each on one H100.", "single points in PBEsol, RPBE, optB86b-vdW, in our DFT code, 2 runs (120 to 121 atoms): 12 to 43 s each on one H100.", "relaxations of a reference crystal or molecule in each functional, in our DFT code, 8 runs (1 to 8 atoms): 8 to 342 s each on 8 vCPUs (AMD EPYC, Intel Xeon, Intel Xeon Platinum 8259CL).", "a search for forms and paths with the learned potential PET-MAD-S 1.6, which only proposes structures (121 atoms): 1,757 s on 8 vCPUs (AMD EPYC).", "a stretch of the search for the lowest path, which is many r²SCAN relaxations and elastic bands, in our DFT code, 2 runs (121 atoms): 301 to 422 s each on one H100.", "a search for forms and paths with the learned potential PET-OMat-S 1.0, which only proposes structures (121 atoms): 1,843 s on 8 vCPUs (AMD EPYC)."]}